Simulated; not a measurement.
{"series": "Covers on the 2.94 nm (110) film of MoSi2 (C11b)", "what_changes": "the element on its upper face, at 5.6 atoms per nm²", "about": "These values are gathered from the members' own records, and the series may have further members that aren't given here. A pair of members is compared in the methods that have both. The methods disagree on it if two put it in opposite orders, each by more than any stated margin, and it's otherwise too close to tell if one is within that margin. Signs are counted likewise. A percentage is null where the mean size is within the margin. Agreement between methods doesn't show that they're right.", "quantities": [{"quantity": "the change in the ballistic conductance along [1-1-1], in % of the bare film's", "methods_and_checks": [{"for": ["F", "H", "N"], "about": "Plane-wave DFT in VASP, for perfect, free-standing cuts through the crystal, relaxed in r²SCAN, and scaled to each other method's lattice. The cover has one atom in each repeat of the bare film, or 5.6 per nm². It's perfectly ordered, so it changes the bands but scatters nothing. Its atoms lie 4.5 Å apart, in rows that are 3.9 Å apart and run at 60° to [1-1-1] and 60° to [1-10]. Sizes are nominal. The ballistic conductance counts the open channels at 300 K, and isn't a resistivity. It hasn't been checked against measurements."}, {"for": ["O"], "about": "Plane-wave DFT in VASP, for perfect, free-standing cuts through the crystal, relaxed in r²SCAN, and scaled to each other method's lattice. The cover has one atom in each repeat of the bare film, or 5.6 per nm². It's perfectly ordered, so it changes the bands but scatters nothing. Its atoms lie 4.5 Å apart, in rows that are 3.9 Å apart and run at 0° to [1-1-1] and 60° to [1-10]. Sizes are nominal. The ballistic conductance counts the open channels at 300 K, and isn't a resistivity. It hasn't been checked against measurements."}], "members": [{"member": "F", "r²SCAN": -11.0, "PBEsol": -12.0, "RPBE": -10.0}, {"member": "H", "r²SCAN": -4.0, "PBEsol": -7.0, "RPBE": -5.0}, {"member": "N", "r²SCAN": -17.0, "PBEsol": -18.0, "RPBE": -18.0}, {"member": "O", "r²SCAN": -8.0, "PBEsol": -7.0, "RPBE": -8.0}], "agreement": {"margin": 3.0, "all methods": {"on_each_member's_sign": {"agree": 4, "disagree": 0}, "on_each_pair's_order": {"agree": 4, "disagree": 0, "too_close_to_tell": 2}}, "PBEsol against r²SCAN": {"on_each_member's_sign": {"agree": 4, "disagree": 0}, "on_each_pair's_order": {"agree": 4, "disagree": 0, "too_close_to_tell": 2}, "mean_difference": -1.0, "mean_absolute_difference_as_percent_of_the_mean_size": 15.0, "mean_absolute_difference_in_changes_between_members_as_percent_of_their_mean_size": 28.6}, "RPBE against r²SCAN": {"on_each_member's_sign": {"agree": 4, "disagree": 0}, "on_each_pair's_order": {"agree": 4, "disagree": 0, "too_close_to_tell": 2}, "mean_difference": -0.25, "mean_absolute_difference_as_percent_of_the_mean_size": 7.5, "mean_absolute_difference_in_changes_between_members_as_percent_of_their_mean_size": 16.7}}}, {"quantity": "the change in the ballistic conductance along [1-10], in % of the bare film's", "methods_and_checks": [{"for": ["F", "H", "N"], "about": "Plane-wave DFT in VASP, for perfect, free-standing cuts through the crystal, relaxed in r²SCAN, and scaled to each other method's lattice. The cover has one atom in each repeat of the bare film, or 5.6 per nm². It's perfectly ordered, so it changes the bands but scatters nothing. Its atoms lie 4.5 Å apart, in rows that are 3.9 Å apart and run at 60° to [1-1-1] and 60° to [1-10]. Sizes are nominal. The ballistic conductance counts the open channels at 300 K, and isn't a resistivity. It hasn't been checked against measurements."}, {"for": ["O"], "about": "Plane-wave DFT in VASP, for perfect, free-standing cuts through the crystal, relaxed in r²SCAN, and scaled to each other method's lattice. The cover has one atom in each repeat of the bare film, or 5.6 per nm². It's perfectly ordered, so it changes the bands but scatters nothing. Its atoms lie 4.5 Å apart, in rows that are 3.9 Å apart and run at 0° to [1-1-1] and 60° to [1-10]. Sizes are nominal. The ballistic conductance counts the open channels at 300 K, and isn't a resistivity. It hasn't been checked against measurements."}], "members": [{"member": "F", "r²SCAN": -7.0, "PBEsol": -10.0, "RPBE": -6.0}, {"member": "H", "r²SCAN": 3.0, "PBEsol": -2.0, "RPBE": 3.0}, {"member": "N", "r²SCAN": -27.0, "PBEsol": -28.0, "RPBE": -26.0}, {"member": "O", "r²SCAN": -13.0, "PBEsol": -16.0, "RPBE": -14.0}], "agreement": {"margin": 3.0, "all methods": {"on_each_member's_sign": {"agree": 3, "disagree": 0, "too_close_to_tell": 1}, "on_each_pair's_order": {"agree": 6, "disagree": 0}}, "PBEsol against r²SCAN": {"on_each_member's_sign": {"agree": 3, "disagree": 0, "too_close_to_tell": 1}, "on_each_pair's_order": {"agree": 6, "disagree": 0}, "mean_difference": -3.0, "mean_absolute_difference_as_percent_of_the_mean_size": 24.0, "mean_absolute_difference_in_changes_between_members_as_percent_of_their_mean_size": 12.5}, "RPBE against r²SCAN": {"on_each_member's_sign": {"agree": 3, "disagree": 0, "too_close_to_tell": 1}, "on_each_pair's_order": {"agree": 6, "disagree": 0}, "mean_difference": 0.25, "mean_absolute_difference_as_percent_of_the_mean_size": 6.0, "mean_absolute_difference_in_changes_between_members_as_percent_of_their_mean_size": 7.3}}}]}